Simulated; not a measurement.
{"property": "nucleation of a metal on a surface: a small cluster, flat against heaped", "metal": "In", "atoms": 6, "substrate": "bare β-Mo₂N(001)", "series": ["In clusters on bare β-Mo₂N(001), by the number of atoms", "Clusters of 6 atoms on bare β-Mo₂N(001), by the metal", "Clusters of 6 In atoms, by the substrate"], "slab": "The slab was cut from the bulk crystal, with 4 atomic layers. The lowest 2 are held at the bulk's places. Its cell has 96 atoms. In r²SCAN+rVV10 this slab is slightly lower with weak magnetic moments, which may be an artefact of the functional.", "method": "Plane-wave PAW DFT, with a dipole correction, a 3×3 k-mesh and 0.15 eV of Gaussian smearing, from which the energies are extrapolated to none. PBEsol (cutoff 510 eV) chose the structures. r²SCAN+rVV10 (510 eV) and RPBE (510 eV) relaxed those again wherever they give a value, with no wider search. All are on r²SCAN+rVV10's lattice. In the DFT code each final energy had a search for lower electronic states with collinear spins, which doesn't try every magnetic order. There is no spin–orbit, zero-point or thermal term, and no vibrations were calculated. The free atom is in each method's lowest state, which needn't be the real atom's.", "search": "The learned potentials PET-MAD-S v1.6.0 and PET-OMat-S v1.0.0 (with D3) and a third one relaxed 490 random, grown and altered starts, and any that split or came within 4.3 Å of its periodic image was dropped. PBEsol at 450 eV on a 2×2 k-mesh shifted off Γ began to relax 22 of their low structures, and went on with 8, of which 4 had the full settings. A potential also chose some of the relaxations' steps, but every structure here ends on DFT's own forces (at most 0.06 eV/Å, or 0.08 in the other relaxed methods).", "definitions": "A cluster is heaped if an atom sits on top of others, or stands over 1.2 Å above one and clearly further from the slab, so an upright one counts. Any other is called flat, and can be tilted, puckered or even three-dimensional. Either may be a saddle. One under which a bond of the slab has parted counts apart, as reacted. Reactions, alloying and defects weren't searched for. But for their difference, the energies are of the lower of flat and heaped, and a positive binding is a gain.", "known_errors": "This method missed our own marks against measurements. In r²SCAN+rVV10, dimers' binding on metals had a median error of 47% (0.09 eV; always guessing the measured median gives 34%), too strong in 6 of 14, with the right sign in 10 of 11 changes over 0.1 eV. Lone atoms' binding, nearly all on metals, had a median error of 26% (0.53 eV; always guessing the measured median gives 15%), too strong in 21 of 26, with the right sign in 48 of 62 changes over 0.1 eV. Whether the flat cluster of six is the lower gave the observed wetting in 50 of 59 pairs, and wrongly said 'wets' in 9 and 'does not wet' in 0, while guessing that metals alone are wetted gets 50. No nitride, silica or passivated face was among these. A search of twice the effort from another seed, on 25 random pairs of this sort, ended over 0.1 eV lower for 8 of 129 structures and as much higher for 1 (by at most 1.2 eV, or 11% of that one's binding against free atoms). It found 6 forms that the first hadn't, and missed 3. With a denser mesh (and a metal one layer thicker) or a wider sheet, the binding per atom of 12 clusters of four against free atoms moved by at most 0.09 eV (2%). Heaped less flat moved by at most 0.11 eV (10% of its mean size), but for one case whose new search missed the lowest heap, by 2.0 eV.", "doubts": ["Some of these results are doubtful; see the notes after them."], "energies_eV": {"heaped less flat, for the whole cluster (positive if flat is lower)": {"PBEsol": 0.45, "r²SCAN+rVV10": 0.52, "RPBE": 0.33}, "binding per atom, against lone adatoms": {"PBEsol": 0.08, "r²SCAN+rVV10": 0.13, "RPBE": 0.12}, "binding of the last atom, against a lone adatom": {"PBEsol": -0.04, "r²SCAN+rVV10": 0.03, "RPBE": 0.12}, "binding per atom, against free atoms": {"PBEsol": 3.29, "r²SCAN+rVV10": 3.27, "RPBE": 2.3}, "binding against two clusters, of 4 and 2 atoms": {"PBEsol": 0.23, "r²SCAN+rVV10": 0.19, "RPBE": 0.24}, "binding against two clusters, of 3 and 3 atoms": {"PBEsol": 0.07, "r²SCAN+rVV10": 0.0, "RPBE": 0.14}}, "agreement_on_the_sign": {"heaped less flat, for the whole cluster (positive if flat is lower)": "all 3 methods agree", "binding per atom, against lone adatoms": "all 3 methods agree"}, "structures_in_PBEsol": {"surface_cell_ang": [[12.01, 0.0], [0.0, 12.01]], "flat": {"shape": "planar", "raised_atoms": 0, "distances_between_neighbours_ang": [3.02, 3.02, 3.05, 3.05, 3.22, 3.22], "each_atom's_nearest_in_the_slab_ang": ["Mo 2.90, Mo 2.90, Mo 2.95, Mo 2.97", "N 2.44", "N 2.44", "Mo 2.86, Mo 2.89, Mo 2.93, Mo 2.96", "Mo 2.87, Mo 2.87, Mo 2.90, Mo 2.98", "Mo 2.86, Mo 2.89, Mo 2.93, Mo 2.96"], "heights_over_the_clean_slab's_highest_atom_but_H_ang": [1.71, 2.12, 2.12, 1.69, 1.69, 1.69], "largest_move_of_a_slab_atom_but_H_ang": 0.31, "bader_charge_e": 0.18, "atoms'_Hirshfeld_moments_muB": [0.0, 0.0, 0.0, 0.0, 0.0, 0.0], "moment_of_the_cell_muB": 0.0, "work_function_eV": 4.1, "binding_within_the_cluster_lifted_off_and_frozen_eV": 8.38, "binding_of_that_frozen_cluster_to_the_slab_eV": 11.37, "distance_to_its_periodic_image_ang": 6.0, "atoms_from_its_middle_ang": ["In -1.91 -1.91 -0.13", "In 1.09 -2.23 0.28", "In -2.23 1.09 0.28", "In 4.07 -1.97 -0.14", "In 0.96 0.96 -0.15", "In -1.97 4.07 -0.14"], "nearest_slab_atoms_ang": ["N -1.97 1.07 -2.15", "N 1.07 -1.97 -2.15", "Mo -3.47 5.52 -2.11", "Mo 5.52 -3.47 -2.11", "Mo 2.60 -0.36 -2.09", "Mo -0.36 2.60 -2.09", "Mo -0.49 5.52 -2.16", "Mo 5.52 -0.49 -2.16", "Mo -3.49 -0.51 -2.11", "Mo -0.51 -3.49 -2.11", "Mo -0.45 -0.45 -2.26", "Mo -3.44 -3.44 -2.14", "Mo -3.47 2.56 -2.20", "Mo 2.56 -3.47 -2.20", "Mo 2.52 2.52 -2.14"]}, "heaped": {"shape": "three-dimensional", "raised_atoms": 1, "distances_between_neighbours_ang": [2.86, 2.86, 3.03, 3.03, 3.04, 3.2, 3.2], "each_atom's_nearest_in_the_slab_ang": ["Mo 2.82, Mo 2.87, Mo 2.90, Mo 2.94", "Mo 3.82", "N 2.47", "Mo 2.86, Mo 2.89, Mo 2.90, Mo 3.01", "Mo 2.82, Mo 2.87, Mo 2.90, Mo 2.94", "Mo 2.86, Mo 2.89, Mo 2.90, Mo 3.01"], "heights_over_the_clean_slab's_highest_atom_but_H_ang": [1.65, 3.45, 2.17, 1.71, 1.65, 1.71], "largest_move_of_a_slab_atom_but_H_ang": 0.29, "bader_charge_e": 0.07, "atoms'_Hirshfeld_moments_muB": [0.0, 0.0, 0.0, 0.0, 0.0, 0.0], "moment_of_the_cell_muB": 0.0, "work_function_eV": 4.16, "binding_within_the_cluster_lifted_off_and_frozen_eV": 8.56, "binding_of_that_frozen_cluster_to_the_slab_eV": 10.74, "distance_to_its_periodic_image_ang": 5.9, "atoms_from_its_middle_ang": ["In -3.36 0.30 -0.41", "In 1.57 -1.57 1.39", "In -0.37 0.37 0.11", "In 2.79 0.33 -0.35", "In -0.30 3.36 -0.40", "In -0.34 -2.79 -0.35"], "nearest_slab_atoms_ang": ["N -0.28 0.28 -2.36", "Mo -1.80 4.77 -2.34", "Mo -4.77 1.80 -2.34", "Mo -1.75 -4.21 -2.39", "Mo 4.21 1.75 -2.39", "Mo -4.80 -1.19 -2.40", "Mo 1.19 4.80 -2.39", "Mo 1.22 -4.19 -2.34", "Mo 4.19 -1.22 -2.34", "Mo 1.33 1.90 -2.30", "Mo -1.89 -1.33 -2.31", "Mo -1.78 1.78 -2.40", "Mo 1.21 -1.21 -2.39"]}}, "lone_adatom": {"binding_against_the_free_atom_eV": {"PBEsol": 3.21, "r²SCAN+rVV10": 3.14, "RPBE": 2.19}, "in_PBEsol": {"each_atom's_nearest_in_the_slab_ang": ["Mo 2.85, Mo 2.85, Mo 2.86, Mo 2.86"], "heights_over_the_clean_slab's_highest_atom_but_H_ang": [1.62], "largest_move_of_a_slab_atom_but_H_ang": 0.07, "bader_charge_e": -0.02, "atoms'_Hirshfeld_moments_muB": [0.0], "moment_of_the_cell_muB": 0.0, "work_function_eV": 4.05}}, "free_atom's_unpaired_electrons": {"PBEsol": 1.0, "r²SCAN+rVV10": 1.0, "RPBE": 1.0}, "clean_slab_in_PBEsol": {"work_function_eV": 3.91}, "other_runs": "Those of the lone adatom, the clean slab and the other references are in this pair's record of two atoms, and each smaller cluster's in its own.", "notes_on_the_results": {"doubts": ["With 6 In a learned potential gave a lower structure that came too near its periodic image, such as an endless chain, so a larger cell may hold a lower and longer shape.", "The clean slab is magnetic in r²SCAN+rVV10, which may be an artefact, and the energies there include whatever of that magnetism the metal quenches."]}, "run_times": ["relaxations with a learned potential, and not DFT, 5 runs (102 atoms): 1 to 26 s each on one shared H100.", "search for a cluster's structures on the learned potential PET-MAD-S v1.6.0 (102 atoms): 661 s on 8 vCPUs (AMD EPYC).", "search for a cluster's structures on the learned potential PET-OMat-S v1.0.0 (102 atoms): 437 s on 8 vCPUs (AMD EPYC).", "PBEsol points of a first look at a cluster, in the DFT code, 8 runs (102 atoms): 68 to 178 s each on 8 vCPUs (AMD EPYC, Intel Xeon).", "PBEsol points of a first look at a cluster (first steps chosen on PET-MAD-S v1.6.0, corrected to them), in the DFT code, 7 runs (102 atoms): 82 to 278 s each on 8 vCPUs (AMD EPYC, Intel Xeon).", "PBEsol points of a first look at a cluster (first steps chosen on PET-OMat-S v1.0.0, corrected to them), in the DFT code, 7 runs (102 atoms): 79 to 320 s each on 8 vCPUs (AMD EPYC, Intel Xeon).", "PBEsol points that relax a cluster (first steps chosen on PET-OMat-S v1.0.0, corrected to them), in the DFT code, 3 runs (102 atoms): 80 to 357 s each on 8 vCPUs (Intel Xeon).", "PBEsol points that relax a cluster (first steps chosen on PET-MAD-S v1.6.0, corrected to them), in the DFT code, 4 runs (102 atoms): 110 to 350 s each on 8 vCPUs (AMD EPYC, Intel Xeon).", "PBEsol points that relax a cluster, in the DFT code (102 atoms): 103 s on 8 vCPUs (Intel Xeon).", "PBEsol points that relax a cluster, with the search for lower states (first steps chosen on PET-OMat-S v1.0.0, corrected to them), in the DFT code, 3 runs (102 atoms): 335 to 380 s each on 32 vCPUs (AMD EPYC).", "PBEsol points that relax a cluster, with the search for lower states (first steps chosen on PET-MAD-S v1.6.0, corrected to them), in the DFT code (102 atoms): 687 s on 32 vCPUs (AMD EPYC).", "r²SCAN+rVV10 points that relax a cluster, with the search for lower states (first steps chosen on PET-OMat-S v1.0.0, corrected to them), in the DFT code (102 atoms): 1,681 s on 32 vCPUs (Intel Xeon).", "RPBE points that relax a cluster, with the search for lower states (first steps chosen on PET-OMat-S v1.0.0, corrected to them), in the DFT code (102 atoms): 341 s on 32 vCPUs (AMD EPYC).", "PBEsol single points of a cluster lifted off its slab, with the search for lower states, in the DFT code, 2 runs (6 atoms): 36 to 309 s each on 8 vCPUs (AMD EPYC, Intel Xeon).", "r²SCAN+rVV10 points that relax a cluster, with the search for lower states (first steps chosen on PET-MAD-S v1.6.0, corrected to them), in the DFT code (102 atoms): 2,221 s on 32 vCPUs (Intel Xeon).", "RPBE points that relax a cluster, with the search for lower states (first steps chosen on PET-MAD-S v1.6.0, corrected to them), in the DFT code (102 atoms): 435 s on 32 vCPUs (AMD EPYC)."]}